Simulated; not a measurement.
{"formula": "Cs5PtAs2", "space_group": "P6_3/mmc", "property": "orbital make-up of the electronic states", "method": {"name": "r²SCAN+rVV10, with Löwdin's projections of the states", "program": "our DFT code", "known_error": "In our tests on 61 crystals, our DFT code and VASP agreed within 0.05 eV on a centre and 1 point on a share nine times in ten, but another choice of orbitals often changes a share by 10 to 60% of itself, and typically moves a centre by 0.1 eV, or by 0.3 for an early metal's d and 0.7 for a metal's p."}, "notes": ["Our DFT code projects the states on free atoms' orbitals, made orthogonal by Löwdin's method, and our own script averages over energy, so counts and shares are approximate.", "A shell's centre is the mean energy of the middle 80% of its filled states, over all its element's atoms, and its marks are the means around their 10% and 90% points. Its count includes its share of the bonds, so a formally empty shell has one too.", "Energies are from the Fermi level, and states are counted down to −12 eV, or −17 for Cs 5p, As 4s and As 4p. A shell may have gaps between its marks, so its centre is a mean and needn't be a level. Weight in a distant band can pull a mark far out, and the centre too.", "Densities of states are of both spins, and are converged to about 5%, except beside narrow peaks and in dips. Those at the Fermi level are averaged over about 0.1 eV, so beside a steep edge they take in its tail.", "The empty d shell of Cs isn't projected on, though those of Ca, Sr and Ba are. So the other atoms' figures take in part of that weight, and can read up to about a fifth higher than they would beside one of those three.", "The rest of the states lies in shells that aren't named, such as most elements' outer s, or in no orbital, as between the atoms. Most metals' empty p shells aren't projected on, so their neighbours' counts and shares take in part of that weight.", "These states are calculated without spin–orbit coupling, which would split Cs 5p and Pt 5d.", "The remaining notes are on the crystal's structure and ground state.", "r²SCAN+rVV10 can give a metal moments that are too large, or that the real one lacks, and can choose the wrong order."], "caution": "The crystal's structure or ground state is in some doubt; see the notes after the results.", "structure": {"cell": {"a": 6.118, "c": 19.976}, "sites": [["Cs", "2c", "1/3", "2/3", 0.25], ["Cs", "4e", 0, 0, 0.1551], ["Cs", "4f", "1/3", "2/3", 0.05], ["Pt", "2d", "1/3", "2/3", 0.75], ["As", "4f", "1/3", "2/3", 0.6289]], "relaxed_in": "r²SCAN+rVV10", "starting_structure": "a guess, made by putting other elements into another crystal's structure, and relaxing or resizing it with learned potentials"}, "values": {"filled_shells": {"Cs 5p": {"electrons_per_atom": 5.9, "centre_eV": -10.36, "lower_mark_eV": -11.0, "upper_mark_eV": -9.7}, "Pt 5d": {"electrons_per_atom": 9.2, "centre_eV": -2.42, "lower_mark_eV": -3.5, "upper_mark_eV": -1.3}, "As 4s": {"electrons_per_atom": 1.8, "centre_eV": -9.88, "lower_mark_eV": -11.2, "upper_mark_eV": -7.9}, "As 4p": {"electrons_per_atom": 4.4, "centre_eV": -1.6, "lower_mark_eV": -3.6, "upper_mark_eV": -0.3}}, "states_at_the_fermi_level_per_eV_per_atom": 0.58, "mean_states_per_eV_per_atom_in_ranges_from_the_fermi_level": {"−1.5 to 0 eV": 0.65, "−0.3 to 0 eV": 0.63, "0 to 0.3 eV": 0.41, "0 to 1.5 eV": 0.32}, "shares_at_the_fermi_level_percent": {"As 4p": 52, "Pt 5d": 26, "the rest": 22}, "states_at_the_fermi_level_per_eV_per_atom_of_its_element": {"Pt 5d": 1.22, "As 4s": 0.005, "As 4p": 1.21}}, "ground_state": {"method": "r²SCAN+rVV10", "program": "our DFT code", "energy_above_hull_meV_per_atom": 0, "magnetic_order": "ferromagnetic", "kind_of_order_is_decided_in_this_method": false}, "notes_on_the_results": {"notes": ["Within 1.5 eV of the Fermi level the density of states, per eV and atom and averaged over about 0.1 eV, is highest (1.76) at −1.30 eV. It stays above half of that from −1.48 to −1.18 eV. Within 1.5 eV of the Fermi level it is lowest (0.038) at −0.75 eV.", "The remaining notes are on the crystal's structure and ground state.", "The magnetic order is undecided, since the lowest states are too close to rank with confidence."]}, "run_times": {"this_property": ["Our DFT code, r²SCAN+rVV10 single point with density of states (16 atoms, 147 k-points, 676-point k-mesh for the density of states, spin-polarised): 3.3 min on 16 vCPUs (Intel Xeon)."]}}